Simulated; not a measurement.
{"formula": "Fr2Se2", "space_group": "Immm", "property": "electric field gradients and quadrupole couplings", "method": {"name": "r²SCAN+rVV10", "program": "dft", "known_error": "In our tests on 74 crystals, 83 quadrupole couplings of various elements lay typically 10% from the measured ones, and within 25% four times in five, though small ones can be far off."}, "notes": ["The gradients are for atoms at rest. Vzz is the tensor's principal value of largest size.", "We haven't compared a gradient at Fr with measurement, so the known error doesn't cover it.", "The values leave out spin–orbit coupling.", "The remaining notes are on the crystal's structure and ground state.", "Nearly all the compounds of Fr from which the hull is built are copies of like elements' compounds, so a missing competing phase is likelier than usual.", "The gap in r²SCAN+rVV10 is typically 20 to 30% too narrow, by our tests."], "values": {"sites": {"Fr": {"Vzz_1e21_V_per_m2": -6.66, "asymmetry": 0.73, "Vzz_axis": "along b"}, "Se": {"Vzz_1e21_V_per_m2": 61.1, "asymmetry": 0.03}}}, "structure": {"cell": {"a": 5.34, "b": 7.809, "c": 9.468}, "sites": [["Fr", "4i", 0, 0, 0.2647], ["Se", "4g", 0, 0.3467, 0]], "relaxed_in": "r²SCAN+rVV10", "starting_structure": "a guess, made by putting other elements into another crystal's structure, with its cell estimated from like compounds, by learned potentials and a fit to DFT's volumes"}, "ground_state": {"method": "r²SCAN+rVV10", "program": "dft", "energy_above_hull_meV_per_atom": 37, "magnetic_order": "none"}, "notes_on_the_results": {"notes": ["The remaining notes are on the crystal's structure and ground state.", "The crystal lies 37 meV per atom above another structure of this formula, one built by analogy with a form of CsTe, in space group Pbam."]}, "run_times": {"this_property": ["r²SCAN+rVV10 single point with electric field gradients (4 atoms, 192 k-points): 20 s on 4 vCPUs (Intel Xeon)."]}}